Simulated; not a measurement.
{"formula": "La(CO3)(OH)", "space_group": "P2_12_12_1", "property": "effective masses", "method": {"name": "r²SCAN without spin–orbit coupling or phonons, as the bare bands' conductivity masses, averaged over each edge's carriers at 300 K", "program": "The DFT code and BoltzTraP2 26.3.1"}, "notes": ["A carrier's mass is the harmonic mean over directions.", "The distance to the next band is the least at one k-point, among the states within 0.1 eV of the edge.", "A density-of-states mass gives the effective density of states at 300 K, and can lie under the conductivity mass where a band isn't parabolic.", "Coordinates of k are in the reciprocal axes of the conventional cell.", "The remaining notes are on the crystal's structure and ground state.", "The gap in r²SCAN is typically 20 to 30% too narrow, by our tests."], "caution": "Some of these results are doubtful; see the notes after them.", "values": {"electron_mass_mₑ": 10, "electron_masses_by_direction_mₑ": {"along b": 8.3, "along c": 11, "along a": 12}, "electron_density_of_states_mass_mₑ": 8.1, "effective_density_of_conduction_states_at_300_K_per_cm3": 5.8e+20, "conduction_bottom_at": "near k = (0.05, 0, 0)", "distance_to_the_next_conduction_band_eV": 0.0, "hole_mass_mₑ": 4.8, "hole_masses_by_direction_mₑ": {"along a": 2.6, "along b": 5.0, "along c": 25}, "hole_density_of_states_mass_mₑ": 7.6, "effective_density_of_valence_states_at_300_K_per_cm3": 5.3e+20, "valence_top_at": "near k = (0.05, 0, 0)", "distance_to_the_next_valence_band_eV": 0.0}, "structure": {"cell": {"a": 5.058, "b": 7.43, "c": 8.552}, "sites": [["La", "4a", -0.0001, 0.1047, 0.3311], ["H", "4a", 0.1351, 0.2529, 0.0246], ["C", "4a", 0.0022, 0.0542, 0.6813], ["O", "4a", -0.0003, 0.2888, 0.0992], ["O", "4a", 0.0006, 0.4571, 0.6953], ["O", "4a", 0.2157, 0.5988, 0.8856], ["O", "4a", 0.225, 0.0997, 0.6196]], "relaxed_in": "r²SCAN", "starting_structure": "a guess, made by putting other elements into another crystal's structure, and relaxing or resizing it with learned potentials"}, "ground_state": {"method": "r²SCAN", "program": "dft", "energy_above_hull_meV_per_atom": 0, "magnetic_order": "none"}, "notes_on_the_results": {"on_the_method": {"known_error": "We have no test on bands as narrow as its electrons' and holes', whose masses depend strongly on the functional, and whose real carriers often hop as small polarons."}}, "run_times": {"this_property": ["r²SCAN single point with band energies, 6 runs (28 atoms, 45 k-points): from 12 s (bands at 40 k-points) to 1.7 min (bands at 320 k-points) on 16 vCPUs, summing to 3.8 min.", "r²SCAN single point with band energies (28 atoms, 45 k-points, bands at 1 k-point): 14 s on 4 vCPUs (AMD EPYC).", "BoltzTraP2, band interpolation and Boltzmann transport (28 atoms, 36 bands, 462 irreducible k-points): 23 s on 4 vCPUs (Intel Xeon).", "Together these used 64 vCPU-minutes."]}}